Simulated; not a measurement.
{"material": "Cmcm Nb₂B₃(010) on Pnma MgB₄(101)", "family": "metals on semiconductors and insulators", "design": {"substrate": "MgB4", "film": "Nb2B3", "fit": 1}, "method": "One abrupt interface between two stoichiometric slabs in vacuum, at 0 K, with the film strained to the substrate. Indices are on the axes of each space group's standard setting. Each crystal was relaxed beforehand in r²SCAN+rVV10 in VASP. The learned potential PET-MAD ranked its faces and endings, and with D3 chose the arrangement, and but for magnetic metals and some other magnets set the film's thinning and inner displacements and each slab's far face, which DFT holds as they are. r²SCAN+rVV10 in our DFT code (PAW, 480 eV, dipole correction) relaxed up to 6 Å on each side of the interface, and the same atoms of each slab alone, for up to three pairs of endings. The values are those of the pair with the highest work of separation less the cost of its two cuts, which is the potential's less what the bare slabs gain in DFT. Band edges are those of the unstrained bulk crystals in HSE06, plus any spin–orbit shift from r²SCAN in VASP, lined up by the atoms' potentials in each slab's middle, and followed to the interface along any field there.", "check_against_measurements": {"summary": "The barriers were compared with published measurements on 249 pairs, whatever face was measured and with a pair's two barriers related by its measured gap, and were 0.45 eV off for electrons and 0.53 for holes (root mean square), with the largest misses on wide gaps. Their differences between two substrates under one metal beat predicting none, though for electrons only narrowly without the gaps of over 5 eV, but those between two metals on one substrate didn't: they were 0.44 eV off against 0.38, though 70% of those measured at 0.2 eV or more had the right sign. The works were compared with those of 62 pairs, mostly from liquid drops on ceramics or glass and then raised by 28% (the median by which the solid metals' calculated surface energies exceed their liquids' measured surface tensions), and were 0.76 J/m² too high on average, most of all on nitrides, SiC and diamond, and their differences were worse than predicting none (1.04 against 0.54 J/m²). The dipole is unchecked. Where two metals' barriers were calculated to differ by 0.65 eV or more, the measured difference was typically a third of that, so a ranking of metals is the calculation's, and may not hold in real contacts. The 25 electron barriers that were calculated at 0.6 eV or less, with 1.5 eV or more for holes, were 0.5 eV too low on average. About a fifth of the library was added after this comparison: most of its magnets, ordered alloys and semimetals, every crystal of over 24 atoms, and those with Pr, Nd or a noble gas. Eleven electron barriers with those metals, seven of them Cr's, were then 0.77 eV off, or 0.43 without Cr on BN, which was 2.2 eV too low. Three more were stopped unfinished.", "properties": {"electron barrier": {"bar": "missed, with an error in a change of substrate of 0.63 eV, against a bar of 0.40 and 1.31 for predicting no change", "least_change_taken_as_resolved": "0.65 eV"}, "hole barrier": {"bar": "missed, with an error in a change of substrate of 0.80 eV, against a bar of 0.40 and 1.71 for predicting no change", "least_change_taken_as_resolved": "0.8 eV"}}, "failed": {"a barrier's change between two metals on one substrate": "an error of 0.44 eV, against a bar of 0.40 and 0.38 for predicting no change", "work of separation": "an error in a change of 1.04 J/m², against a bar of 0.45 and 0.54 for predicting no change"}}, "known_limit": "Against measurements of liquid metals on crystals with a gap, this method's works of separation did worse than predicting no change. They are those of ideal, clean faces, and can be many times the measured ones, above all on diamond, SiC and nitrides.", "warnings": ["Nothing tests how far the two crystals would react in time, or whether this interface could be grown. Other faces, endings or oxygen contents can give very different values."], "caution": "Some of these results are doubtful; see the notes after them.", "substrate": {"formula": "MgB4", "space_group": "Pnma", "lattice_lengths_A": [5.467, 4.377, 7.393], "face": "(101)", "cells_in_the_ending": 1, "outer_planes_before_relaxing": "MgB, Mg at 0.5 Å, B₃ at 1.0 Å, B₄ at 1.5 Å", "on_the_relaxed_bare_face": "each element's outermost atom lies at a depth of 0.0 Å for Mg and 0.2 Å for B", "hse06_gap_eV": 0.67, "r2scan_rvv10_gap_without_spin_orbit_coupling_eV": 0.44, "spin_orbit_coupling_included": false, "bare_ionisation_energy_eV": 2.86, "bare_electron_affinity_eV": 2.18}, "film": {"formula": "Nb2B3", "space_group": "Cmcm", "lattice_lengths_A": [3.302, 19.476, 3.123], "face": "(010)", "cells_in_the_ending": 1, "outer_planes_before_relaxing": "Nb, B at 0.7 Å, B at 1.7 Å, Nb at 2.6 Å", "on_the_relaxed_bare_face": "each element's outermost atom lies at a depth of 0.0 Å for Nb and 0.7 Å for B", "note": "The lattice lengths are the unstrained crystal's, and the bare levels the strained film's.", "bare_work_function_eV": 4.22}, "fit": "4 cells of Nb₂B₃(010) on 1 of MgB₄(101), with [101] along [010], in 40.2 Å² and 180 atoms; the film is strained by +2.5% and −4.8% in the plane and +0.8% along its normal", "values": {"electron_barrier_eV": 0.49, "hole_barrier_eV": 0.18, "work_of_separation_J_per_m2": 2.9, "shortest_distance_across_A": 1.83, "interface_dipole_eV": 1.54}, "standard_errors": {}, "definitions": {"electron_barrier_eV": "The substrate's conduction edge less the Fermi level.", "hole_barrier_eV": "The Fermi level less the substrate's valence edge.", "work_of_separation_J_per_m2": "The energy to part the interface into two relaxed slabs, with the film still strained.", "shortest_distance_across_A": "The shortest distance between an atom of the substrate and one of the film.", "interface_dipole_eV": "How far joining raises the film's levels against the substrate's, from where a common vacuum level puts them."}, "search": ["the learned potential PET-MAD, with D3's dispersion, relaxed 32 placings, and has a work of separation of 3.31 J/m² for this one", "MgB₄ ends, before relaxing and in one cell of its face, in MgB, Mg at 0.5 Å, B₃ at 1.0 Å, B₄ at 1.5 Å", "Nb₂B₃ ends, before relaxing and in one cell of its face, in Nb, B at 0.7 Å, B at 1.7 Å, Nb at 2.6 Å"], "other_endings": [], "bonding": "shortest distance across 1.83 Å (B–B, the film's atom first); contacts within 1.17 times their covalent radii and 0.7 Å of both atoms' shortest: B–B 2.5 per nm² at 1.83 Å, Nb–B 19.9 per nm² at 2.36–2.82 Å, B–Mg 2.5 per nm² at 2.53 Å, Nb–Mg 17.4 per nm² at 2.61–3.15 Å", "structure": {"cell_A": [[4.377, 0.0, 0.0], [0.0, 9.195, 0.0], [0.0, 0.0, 53.76]], "symbols": "B Mg Mg B B B B B B B B B B B B B B Mg Mg B B Mg Mg B B B B B B B B B B B B B B Mg Mg B B Mg Mg B B B B B B B B B B B B B B Mg Mg B B Mg Mg B B B B B B B B B B B B B B Mg Mg B B Mg Mg B B B B B B B B B B B B B B Mg Mg B Nb B B Nb B B Nb B B Nb Nb B B Nb B B Nb B B Nb Nb B B Nb B B Nb B B Nb Nb B B Nb B B Nb B B Nb Nb B B Nb B B Nb B B Nb Nb B B Nb B B Nb B B Nb Nb B B Nb B B Nb B B Nb Nb B B Nb B B Nb B B Nb", "substrate_atoms": 100, "positions_from_the_learned_potential_A": [[1.1, 1.34, 6.95], [3.28, 8.07, 6.97], [1.05, 3.66, 6.86], [3.28, 4.79, 7.63], [4.1, 0.98, 7.68], [2.47, 0.98, 7.68], [1.09, 7.32, 7.89], [1.09, 9.06, 8.11], [4.12, 6.3, 8.17], [2.43, 6.3, 8.17], [0.25, 4.69, 8.84], [1.93, 4.69, 8.83], [3.28, 1.93, 9.01], [3.28, 3.66, 9.07], [0.26, 0.79, 9.43], [1.94, 0.79, 9.43], [1.09, 6.2, 9.4], [3.28, 7.73, 10.0], [1.1, 2.89, 10.27], [3.28, 0.85, 10.46], [1.09, 6.79, 11.04], [3.29, 4.77, 11.15], [1.09, 9.09, 11.56], [3.28, 1.47, 12.07], [4.12, 6.84, 12.09], [2.44, 6.84, 12.09], [1.09, 4.0, 12.39], [1.09, 5.73, 12.53], [4.12, 2.99, 12.64], [2.44, 2.99, 12.64], [0.25, 1.38, 13.26], [1.93, 1.38, 13.26], [3.28, 7.83, 13.37], [3.28, 0.37, 13.51], [0.25, 6.72, 13.81], [1.93, 6.72, 13.81], [1.09, 2.89, 13.83], [3.28, 4.47, 14.34], [1.09, 8.78, 14.73], [3.28, 6.78, 14.85], [1.09, 3.53, 15.45], [3.28, 1.53, 15.56], [1.09, 5.84, 15.95], [3.28, 7.42, 16.47], [4.12, 3.59, 16.48], [2.44, 3.59, 16.48], [1.09, 0.75, 16.79], [1.09, 2.48, 16.93], [4.12, 8.93, 17.03], [2.44, 8.93, 17.03], [0.25, 7.32, 17.66], [1.93, 7.32, 17.66], [3.28, 4.58, 17.77], [3.28, 6.31, 17.9], [0.25, 3.47, 18.21], [1.93, 3.47, 18.21], [1.09, 8.84, 18.23], [3.28, 1.22, 18.74], [1.09, 5.53, 19.13], [3.28, 3.53, 19.24], [1.09, 0.28, 19.84], [3.28, 7.47, 19.96], [1.09, 2.58, 20.35], [3.28, 4.17, 20.86], [4.12, 0.34, 20.88], [2.44, 0.34, 20.88], [1.09, 6.69, 21.18], [1.09, 8.43, 21.32], [4.12, 5.68, 21.43], [2.44, 5.68, 21.43], [0.25, 4.07, 22.05], [1.93, 4.07, 22.05], [3.28, 1.33, 22.16], [3.28, 3.06, 22.3], [0.25, 0.22, 22.6], [1.93, 0.22, 22.6], [1.09, 5.58, 22.62], [3.27, 7.15, 23.15], [1.11, 2.29, 23.5], [3.3, 0.25, 23.64], [1.0, 6.19, 24.29], [3.23, 4.22, 24.36], [1.1, 8.52, 24.64], [3.36, 0.88, 25.25], [4.01, 6.24, 25.35], [2.32, 6.31, 25.37], [1.21, 3.38, 25.59], [1.02, 5.13, 25.75], [4.27, 2.33, 25.68], [2.6, 2.42, 25.86], [0.35, 0.79, 26.44], [2.02, 0.75, 26.37], [3.2, 7.27, 26.59], [3.33, 9.01, 26.84], [0.07, 6.02, 27.04], [1.83, 6.09, 27.14], [1.33, 2.17, 27.03], [4.21, 3.71, 27.41], [0.85, 8.09, 27.45], [2.84, 5.36, 28.28], [0.5, 7.87, 46.9], [2.69, 7.87, 46.19], [1.59, 6.72, 45.23], [1.59, 9.02, 44.32], [1.59, 6.72, 43.43], [2.69, 7.87, 42.53], [0.5, 7.87, 41.64], [2.69, 7.87, 40.73], [1.59, 6.72, 39.76], [1.59, 9.02, 39.02], [1.59, 6.72, 37.16], [1.59, 9.02, 36.42], [0.5, 7.87, 35.45], [2.69, 7.87, 34.54], [0.5, 7.88, 33.64], [1.6, 9.02, 32.73], [3.79, 9.02, 31.84], [1.6, 9.03, 30.87], [0.56, 7.91, 29.97], [0.45, 1.05, 29.11], [0.5, 3.27, 46.9], [2.69, 3.27, 46.19], [1.59, 2.12, 45.23], [1.59, 4.42, 44.32], [1.59, 2.12, 43.43], [2.69, 3.27, 42.53], [0.5, 3.27, 41.64], [2.69, 3.27, 40.73], [1.59, 2.13, 39.76], [1.59, 4.42, 39.02], [1.59, 2.13, 37.16], [1.59, 4.43, 36.42], [0.5, 3.28, 35.45], [2.69, 3.27, 34.54], [0.49, 3.27, 33.66], [1.59, 4.42, 32.77], [3.77, 4.42, 31.88], [1.58, 4.41, 31.0], [0.4, 3.28, 30.07], [0.58, 5.61, 29.27], [2.69, 0.97, 46.9], [0.5, 0.97, 46.19], [3.78, 9.02, 45.23], [3.78, 2.12, 44.32], [3.78, 9.02, 43.43], [0.5, 0.97, 42.53], [2.69, 0.98, 41.64], [0.5, 0.98, 40.73], [3.78, 9.02, 39.76], [3.78, 2.13, 39.02], [3.78, 9.02, 37.16], [3.78, 2.13, 36.42], [2.69, 0.98, 35.45], [0.5, 0.98, 34.54], [2.69, 0.97, 33.64], [3.76, 2.11, 32.75], [1.57, 2.11, 31.87], [3.75, 2.1, 30.94], [2.66, 0.97, 30.03], [2.51, 3.23, 29.32], [2.69, 5.57, 46.9], [0.5, 5.57, 46.19], [3.78, 4.42, 45.23], [3.78, 6.72, 44.32], [3.78, 4.42, 43.43], [0.5, 5.57, 42.53], [2.69, 5.57, 41.64], [0.5, 5.57, 40.73], [3.78, 4.42, 39.76], [3.78, 6.72, 39.02], [3.78, 4.42, 37.16], [3.78, 6.72, 36.42], [2.69, 5.57, 35.45], [0.5, 5.57, 34.54], [2.68, 5.58, 33.66], [3.79, 6.73, 32.75], [1.61, 6.74, 31.85], [3.82, 6.74, 30.95], [2.75, 5.57, 30.06], [2.8, 7.81, 29.18]], "relaxed_positions_A": [[1.1, 1.34, 6.95], [3.28, 8.07, 6.97], [1.05, 3.66, 6.86], [3.28, 4.79, 7.63], [4.1, 0.98, 7.68], [2.47, 0.98, 7.68], [1.09, 7.32, 7.89], [1.09, 9.06, 8.11], [4.12, 6.3, 8.17], [2.43, 6.3, 8.17], [0.25, 4.69, 8.84], [1.93, 4.69, 8.83], [3.28, 1.93, 9.01], [3.28, 3.66, 9.07], [0.26, 0.79, 9.43], [1.94, 0.79, 9.43], [1.09, 6.2, 9.4], [3.28, 7.73, 10.0], [1.1, 2.89, 10.27], [3.28, 0.85, 10.46], [1.09, 6.79, 11.04], [3.29, 4.77, 11.15], [1.09, 9.09, 11.56], [3.28, 1.47, 12.07], [4.12, 6.84, 12.09], [2.44, 6.84, 12.09], [1.09, 4.0, 12.39], [1.09, 5.73, 12.53], [4.12, 2.99, 12.64], [2.44, 2.99, 12.64], [0.25, 1.38, 13.26], [1.93, 1.38, 13.26], [3.28, 7.83, 13.37], [3.28, 0.37, 13.51], [0.25, 6.72, 13.81], [1.93, 6.72, 13.81], [1.09, 2.89, 13.83], [3.28, 4.47, 14.34], [1.09, 8.78, 14.73], [3.28, 6.78, 14.85], [1.09, 3.53, 15.45], [3.28, 1.53, 15.56], [1.09, 5.84, 15.95], [3.28, 7.42, 16.47], [4.12, 3.59, 16.48], [2.44, 3.59, 16.48], [1.09, 0.75, 16.79], [1.09, 2.48, 16.93], [4.12, 8.93, 17.03], [2.44, 8.93, 17.03], [0.25, 7.32, 17.66], [1.93, 7.32, 17.66], [3.28, 4.58, 17.77], [3.28, 6.31, 17.9], [0.25, 3.47, 18.21], [1.93, 3.47, 18.21], [1.09, 8.84, 18.23], [3.28, 1.22, 18.74], [1.09, 5.53, 19.13], [3.28, 3.53, 19.24], [1.09, 0.28, 19.84], [3.28, 7.47, 19.96], [1.09, 2.58, 20.35], [3.28, 4.17, 20.86], [4.12, 0.34, 20.88], [2.44, 0.34, 20.88], [1.09, 6.69, 21.18], [1.09, 8.43, 21.32], [4.12, 5.68, 21.43], [2.44, 5.68, 21.43], [0.25, 4.07, 22.05], [1.93, 4.07, 22.05], [3.28, 1.33, 22.16], [3.28, 3.06, 22.3], [0.25, 0.22, 22.6], [1.93, 0.22, 22.6], [1.09, 5.58, 22.62], [3.25, 7.11, 23.17], [1.11, 2.28, 23.5], [3.3, 0.23, 23.63], [0.99, 6.19, 24.29], [3.26, 4.18, 24.42], [1.08, 8.53, 24.65], [3.34, 0.86, 25.24], [4.0, 6.22, 25.34], [2.32, 6.28, 25.36], [1.19, 3.36, 25.59], [1.02, 5.11, 25.72], [4.23, 2.32, 25.72], [2.57, 2.38, 25.85], [0.33, 0.76, 26.4], [2.0, 0.75, 26.39], [3.19, 7.24, 26.58], [3.31, 8.96, 26.76], [0.07, 6.03, 27.05], [1.79, 6.05, 27.1], [1.29, 2.17, 27.01], [4.29, 3.77, 27.45], [0.88, 8.11, 27.51], [2.93, 5.51, 28.26], [0.56, 8.01, 47.01], [2.75, 8.01, 46.3], [1.66, 6.86, 45.34], [1.66, 9.16, 44.43], [1.66, 6.86, 43.54], [2.75, 8.01, 42.64], [0.56, 8.01, 41.75], [2.75, 8.01, 40.84], [1.66, 6.87, 39.87], [1.66, 9.16, 39.13], [1.66, 6.87, 37.27], [1.66, 9.16, 36.53], [0.56, 8.01, 35.56], [2.75, 8.01, 34.65], [0.57, 8.02, 33.73], [1.66, 9.16, 32.83], [3.86, 9.15, 31.91], [1.67, 9.17, 30.93], [0.64, 8.05, 30.03], [0.55, 1.21, 29.18], [0.56, 3.41, 47.01], [2.75, 3.41, 46.3], [1.66, 2.27, 45.34], [1.66, 4.56, 44.43], [1.66, 2.27, 43.54], [2.75, 3.41, 42.64], [0.56, 3.42, 41.75], [2.75, 3.42, 40.84], [1.66, 2.27, 39.87], [1.66, 4.57, 39.13], [1.66, 2.27, 37.27], [1.66, 4.57, 36.53], [0.56, 3.42, 35.56], [2.75, 3.42, 34.65], [0.56, 3.41, 33.75], [1.66, 4.57, 32.85], [3.85, 4.57, 31.96], [1.65, 4.57, 31.04], [0.46, 3.42, 30.12], [0.63, 5.75, 29.34], [2.75, 1.11, 47.01], [0.56, 1.11, 46.3], [3.85, 9.16, 45.34], [3.85, 2.27, 44.43], [3.85, 9.16, 43.54], [0.56, 1.12, 42.64], [2.75, 1.12, 41.75], [0.56, 1.12, 40.84], [3.85, 9.16, 39.87], [3.85, 2.27, 39.13], [3.85, 9.16, 37.27], [3.85, 2.27, 36.53], [2.75, 1.12, 35.56], [0.56, 1.12, 34.65], [2.75, 1.11, 33.73], [3.84, 2.26, 32.84], [1.64, 2.27, 31.93], [3.82, 2.25, 31.0], [2.75, 1.1, 30.09], [2.59, 3.36, 29.39], [2.75, 5.71, 47.01], [0.56, 5.71, 46.3], [3.85, 4.56, 45.34], [3.85, 6.86, 44.43], [3.85, 4.56, 43.54], [0.56, 5.71, 42.64], [2.75, 5.72, 41.75], [0.56, 5.72, 40.84], [3.85, 4.57, 39.87], [3.85, 6.87, 39.13], [3.85, 4.57, 37.27], [3.85, 6.87, 36.53], [2.75, 5.72, 35.56], [0.56, 5.72, 34.65], [2.75, 5.73, 33.75], [3.86, 6.87, 32.83], [1.67, 6.87, 31.92], [3.88, 6.88, 31.01], [2.81, 5.7, 30.07], [2.86, 8.0, 29.28]], "largest_force_eV_per_A": 0.037}, "notes_on_the_results": {"warnings": ["The slab of MgB₄ carries a field, by which its levels are put 0.24 eV lower at the interface than in its middle. The values are less sure for that.", "Alone, the slab of MgB₄ has states deep in its gap, as a face that isn't fully reconstructed does. Its bare levels, the dipole and the work may therefore be far from a real surface's, and so may the line-up where the crystals hardly bond."]}, "run_times": ["structure search with the learned potential PET-MAD and D3 (180 atoms): 391 s on 16 vCPUs (AMD EPYC).", "r²SCAN+rVV10 potentials and edges of a bulk crystal in our DFT code (20 atoms): 4 s on 16 vCPUs (AMD EPYC).", "HSE06 band edges of a bulk crystal in our DFT code (20 atoms): 6 s on 16 vCPUs (AMD EPYC).", "r²SCAN+rVV10 relaxation of a slab in our DFT code, 2 runs (100 to 180 atoms): 178 to 468 s each on 16 vCPUs (Intel Xeon).", "r²SCAN+rVV10 single point of a slab in our DFT code, 2 runs (100 to 180 atoms): 131 to 679 s each on 16 vCPUs (Intel Xeon).", "r²SCAN+rVV10 relaxation of a slab in our DFT code (80 atoms): 274 s on 16 vCPUs (Intel Xeon).", "r²SCAN+rVV10 single point of a slab in our DFT code (80 atoms): 314 s on 16 vCPUs (Intel Xeon)."]}